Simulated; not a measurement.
{"formula": "CaYBi", "space_group": "I4/mmm", "property": "Bader charges", "method": {"name": "r²SCAN+rVV10, with Bader's analysis of the density", "program": "our DFT code", "known_error": "In our tests on over 100 crystals, our DFT code's and VASP's mean charges of an element differed by 0.01 e in the median, and by about 0.3 e at most, in perchlorates, where our DFT code's match a calculation with all the electrons."}, "notes": ["A Bader charge is not an oxidation state: in a salt it's usually smaller, and in an alloy it also counts how the atoms share the space.", "Our own script averages the atoms' charges, and gives any maximum of the density on a bond between two like atoms of a non-metal or metalloid to those atoms.", "Electrons between the atoms, as in an electride, count as an atom's unless the density has a maximum there.", "The values leave out spin–orbit coupling.", "The remaining notes are on the crystal's structure and ground state.", "r²SCAN+rVV10 can give a metal moments that are too large, or that the real one lacks, and can choose the wrong order."], "caution": "The crystal's structure or ground state is in some doubt; see the notes after the results.", "structure": {"cell": {"a": 4.744, "c": 16.9}, "sites": [["Ca", "4e", 0, 0, 0.1729], ["Y", "4c", 0, 0.5, 0], ["Bi", "4e", 0, 0, 0.3646]], "relaxed_in": "r²SCAN+rVV10", "starting_structure": "a guess, made by putting other elements into a structure that a learned potential had relaxed, and scaling its cell"}, "values": {"mean_charges_e": {"Ca": 1.35, "Y": 0.72, "Bi": -2.08}, "mean_basin_volumes_Å3": {"Ca": 16.7, "Y": 25.0, "Bi": 53.3}}, "ground_state": {"method": "r²SCAN+rVV10", "program": "our DFT code", "energy_above_hull_meV_per_atom": 25, "magnetic_order": "ferromagnetic", "kind_of_order_is_decided_in_this_method": false}, "notes_on_the_results": {"notes": ["The remaining notes are on the crystal's structure and ground state.", "The magnetic order is undecided, since the lowest states are too close to rank with confidence."]}, "run_times": {"this_property": ["Our DFT code, r²SCAN+rVV10 single point with Bader charges (6 atoms, 512 k-points, spin-polarised): 90 s on 4 vCPUs (AMD EPYC)."]}}